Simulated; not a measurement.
{"reaction": "RhF6 + (CH3)3CNH2 → Rh((CH3)3CNH)F5 + HF", "what": "Protolysis in the gas: the (CH3)3CNH of (CH3)3CNH2 takes the place of F on Rh, and that leaves with its H.", "about": "One reaction of two uncharged molecules in the gas. The first is a precursor for atomic layer or chemical vapour deposition, a fragment of one or the product of its earlier exchanges, and the other a co-reactant, etchant, by-product or radical that it may meet. Such reactions run where doses overlap, and are only analogues of those on a surface. The reaction was listed by rule, so the same pair may react faster in another way, and its molecules may never have been made. Each is taken as a monomer, though some, such as BH3 and many of Al's, dimerise. Formulas show which atoms are joined, and no multiple bonds.", "method": {"program": "PySCF 2.15.1, in Gaussian basis sets with density fitting. Elements beyond Kr have scalar-relativistic core potentials, and lighter ones no relativity.", "search": "The learned potential OrbMol-v2 searched each molecule's shapes, conformers and spins. It sought the path from random guesses with the bonds half made, and by drawing the free molecules together, and followed each saddle down on both sides. Isomers of one complex are taken to interconvert freely.", "structures": "The lowest few forms of each molecule and the lowest path's saddles were relaxed in ωB97X-D3(BJ), in def2-TZVP with def2-SVP on C and H. So were that path's intermediates, and the reactants' complex and the deepest one where the potential binds them by over 34 kJ/mol, in one whole spin. That functional also gave the harmonic vibrations (by finite differences), the dipoles, the Mayer bond orders and the Hirshfeld charges, whose free atoms are spherical, spin-restricted Hartree–Fock ones.", "energies": "Single points on those structures in def2-TZVPD, with no counterpoise correction. ωB97M-V is the main method, and each molecule has the spin that is lowest in it. Open shells are unrestricted, and so is a singlet saddle, pair's complex or molecule with a partly filled d shell, where ωB97X-D3(BJ) finds that lower. Those states were tested for stability only in that functional, from which the others start. The d⁰ molecules of Cr, Ru and Os were tested too, unless a doubt says otherwise, but are taken as open shells only where all four functionals prefer that by 8 kJ/mol or more, since exact exchange favours it. Other singlet molecules are restricted and untested. r²SCAN has no exact exchange, and usually puts barriers too low. Spin–orbit coupling is left out, but for the levels of free O, OH and halogen atoms, which are from separate first-order PBE0 runs in our DFT code.", "thermal_terms": "Ideal gases at 1 bar, of rigid rotors with unscaled harmonic vibrations, each in one conformer. The entropy of modes under about 100 cm⁻¹ is damped by Grimme's formula. All the methods share these terms.", "rates": "Transition-state theory from the free reactants over each saddle, with Eckart's tunnelling. That is in series with their meeting, as hard spheres 5 Å across, and with the products' parting, by detailed balance with such a meeting (or for a single product, with its falling apart at kT/h). They're forward rates, in the limit of high pressure, with any complex in a steady state. An error of 10 kJ/mol changes one eightfold at 300 °C. The shared entropies' error can be tenfold too, and isn't in the spread."}, "known_errors": ["Against measurements on small molecules, ωB97M-V missed three of our five marks. Its reaction enthalpies are off by 7 kJ/mol on average (8%) in 27 cases with no transition metal, which passed, and by 20 (24%) in 14 with one, which missed. Its 16 rates of abstraction are off threefold on average, which passed. Its 12 other rates are off twentyfold, and their changes between like cases by 106%, which missed. The worst are its only two of transition metals: Ti(NMe2)4 with NH3 is ten million times too slow, for no known reason, and Fe(CO)4 with H2, which changes spin, 20,000 times too fast. Its 20 activation energies are off by 7 kJ/mol (42%), which missed. In that order CCSD(T), which lacks that Ti case, is off by 6%, 16%, elevenfold, eightfold and 21%. Four more cases have no calculated rate. Nearly all the rates are of silanes and germanes, and none is of Mo, W, Ru, Rh or Ir, nor of an exchange between centres, a silylation, an addition to an oxo or a transfer of O.", "In 47 random cases with a rate, most of them small, a separate search from other random starts gave one over ten times higher in 1 (2%), by 300,000 times, and over ten times lower in 2.", "DFT refines only the potential's lowest saddle for a stage, unless that fails. "], "molecules": {"RhF6": {"spin": "quartet", "reacting_bonds": ["Rh–F 1.81 Å, order 0.90"], "charges_e": ["Rh +1.05"], "dipole_D": 0.0, "symmetry_number": 24}, "(CH3)3CNH2": {"spin": "singlet", "reacting_bonds": ["H–N 1.02 Å, order 0.99"], "dipole_D": 1.29, "symmetry_number": 1}, "Rh((CH3)3CNH)F5": {"search": "This form is from a further search, which tried other starts in this spin. It's 11 kJ/mol under the first search's in ωB97M-V, from which the path was sought.", "spin": "doublet", "other_spins_over_it_kJ_mol": {"quartet": {"ωB97M-V": 11.0, "PW6B95-D3(BJ)": 11.4, "PBE0-D3(BJ)": 11.5, "r²SCAN-D4": 14.2}}, "reacting_bonds": ["Rh–N 1.99 Å, order 0.67"], "charges_e": ["Rh +0.87"], "dipole_D": 8.76, "symmetry_number": 1}, "HF": {"spin": "singlet", "reacting_bonds": ["H–F 0.93 Å, order 0.97"], "dipole_D": 1.9, "symmetry_number": 1}}, "reaction_enthalpy_at_298_K_kJ_mol": {"ωB97M-V": -243.3, "PW6B95-D3(BJ)": -226.9, "PBE0-D3(BJ)": -214.1, "r²SCAN-D4": -152.5, "range": "90.8 kJ/mol, 43% of their mean size", "signs": "agree"}, "of_which_zero_point_kJ_mol": -11.9, "reaction_entropy_at_298_K_J_mol_K": -6.5, "ωB97M-V_reaction_free_energy_at_1_bar_kJ_mol": {"100 °C": -240.3, "200 °C": -239.0, "300 °C": -237.8, "400 °C": -236.7}, "paths": [{"whole_spin": "quartet", "tries": 248, "path": "The lowest found. A lower one may exist.", "stages": [{"saddle_between": "the reactants' complex and the products' complex, by descents on the potential, whose saddle is like this one", "imaginary_mode_cm-1": "176i", "enthalpy_over_the_free_reactants_at_298_K_kJ_mol": {"ωB97M-V": -104.9, "PW6B95-D3(BJ)": -87.0, "PBE0-D3(BJ)": -72.4, "r²SCAN-D4": -18.8, "range": "86.1 kJ/mol, 122% of their mean size", "signs": "agree"}, "of_which_zero_point_kJ_mol": -7.0, "entropy_at_298_K_J_mol_K": -134.5, "parting": ["Rh–F 2.75 Å, order 0.16", "H–N 1.61 Å, order 0.12"], "forming": ["Rh–N 2.75 Å, order 0.19", "H–F 0.97 Å, order 0.86"], "charge_on_the_first_reactants_atoms_e": -0.35, "spin_on_them": 2.06, "structure_Å": "Rh 0.00 0.00 0.00; F 0.87 1.26 -1.09; F -2.22 0.94 1.32; F -0.80 -1.31 1.02; F 0.63 0.85 1.46; F -0.91 -0.58 -1.46; F 1.41 -1.10 -0.21; C -0.57 3.94 -2.13; H -1.16 3.69 -3.03; H 0.40 3.43 -2.19; H -0.41 5.02 -2.11; C -1.31 3.51 -0.85; C -2.71 4.17 -0.80; H -3.26 3.87 0.11; H -2.58 5.26 -0.78; H -3.31 3.90 -1.68; C -0.51 3.86 0.41; H -1.02 3.50 1.31; H -0.39 4.95 0.49; H 0.49 3.40 0.37; N -1.57 2.08 -0.86; H -1.78 1.75 -1.81; H -2.15 1.44 0.50"}], "lowest_complexes_found": [{"what": "the products' complex", "enthalpy_over_the_free_reactants_at_298_K_kJ_mol": {"ωB97M-V": -278.4, "PW6B95-D3(BJ)": -258.7, "PBE0-D3(BJ)": -250.1, "r²SCAN-D4": -191.6, "range": "86.8 kJ/mol, 35% of their mean size", "signs": "agree"}, "entropy_at_298_K_J_mol_K": -135.1, "parting": ["Rh–F 3.59 Å, order 0.00", "H–N 2.72 Å, order 0.00"], "forming": ["Rh–N 2.03 Å, order 0.63", "H–F 0.96 Å, order 0.88"], "charge_on_the_first_reactants_atoms_e": -0.46, "spin_on_them": 2.04}, {"what": "the reactants' complex", "enthalpy_over_the_free_reactants_at_298_K_kJ_mol": {"ωB97M-V": -243.6, "PW6B95-D3(BJ)": -222.8, "PBE0-D3(BJ)": -210.5, "r²SCAN-D4": -158.4, "range": "85.2 kJ/mol, 41% of their mean size", "signs": "agree"}, "entropy_at_298_K_J_mol_K": -136.0, "parting": ["Rh–F 1.92 Å, order 0.61", "H–N 1.04 Å, order 0.89"], "forming": ["Rh–N 3.28 Å, order 0.03", "H–F 1.68 Å, order 0.10"], "charge_on_the_first_reactants_atoms_e": -0.66, "spin_on_them": 2.02}]}], "rates": {"°C": [100, 200, 300, 400], "log10_rate_constant_cm3_per_molecule_and_s": {"ωB97M-V": [-9.5, -9.5, -9.4, -9.4], "PW6B95-D3(BJ)": [-9.5, -9.5, -9.4, -9.4], "PBE0-D3(BJ)": [-9.5, -9.5, -9.4, -9.4], "r²SCAN-D4": [-11.0, -11.5, -11.8, -11.9], "range": [1.5, 2.0, 2.4, 2.5]}, "ωB97M-V_log10_chance_per_collision": [0.0, 0.0, 0.0, 0.0], "ωB97M-V_limited_at_300_°C_by": "the reactants' meeting, so this is only a ceiling, and the need to line up can make the real rate far lower", "ωB97M-V_tunnelling_factor_at_the_highest_saddle": [1.0, 1.0, 1.0, 1.0]}, "doubts": ["Some of these results are doubtful; see the notes after them."], "notes_on_the_results": {"doubts": ["Rh((CH3)3CNH)F5 mixes spins (⟨S²⟩ is 1.67 in ωB97M-V, for 0.75), so one determinant describes it poorly, and nothing was projected out.", "In ωB97X-D3(BJ) Rh((CH3)3CNH)F5 has a doublet form at least 233 kJ/mol lower, in which one C–C bond has parted and one C–H bond has parted and a new C–N bond has formed, so it may not last.", "The rate is the quartet path's, which the products in their lowest spins can reach only by a change of spin. That crossing wasn't calculated, and can make it far slower, unless they can first form in that spin at little cost.", "Its highest saddle lies below the free reactants in electronic energy, where transition-state theory overstates the rate. No barrier was sought on the way into the complex before it."]}, "run_times": ["search over shapes, conformers and spins, with the learned potential OrbMol-v2, 4 runs (2 to 21 atoms): 12 to 110 s each on 4 vCPUs (AMD EPYC, Intel Xeon).", "ωB97X-D3(BJ) relaxations and vibrations, and single points in four functionals, in PySCF, 3 runs (7 to 21 atoms): 3,464 to 8,030 s each on 16 vCPUs (AMD EPYC, Intel Xeon).", "ωB97X-D3(BJ) relaxations and vibrations, and single points in four functionals, in PySCF, 2 runs (2 to 16 atoms): 10 to 340 s each on 4 vCPUs (AMD EPYC).", "search for a reaction's path, with the learned potential OrbMol-v2, 2 runs (23 atoms): 1,148 to 1,179 s each on 16 vCPUs (AMD EPYC).", "ωB97X-D3(BJ) saddle search and vibrations, and single points in four functionals, in PySCF (23 atoms): 5,797 s on 16 vCPUs (AMD EPYC).", "ωB97X-D3(BJ) relaxation of a complex, its vibrations, and single points in four functionals, in PySCF, 2 runs (23 atoms): 5,490 to 5,821 s each on 16 vCPUs (AMD EPYC)."]}